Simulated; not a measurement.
{"material": "P4₂/mnm IrO₂(110) on Fd-3m ZnRh₂O₄(100)", "family": "metals on semiconductors and insulators", "design": {"substrate": "ZnRh2O4", "film": "IrO2", "fit": 1}, "method": "One abrupt interface between two stoichiometric slabs in vacuum, at 0 K, with the film strained to the substrate. Indices are on the axes of each space group's standard setting. Each crystal was relaxed beforehand in r²SCAN+rVV10 in VASP. The learned potential PET-MAD ranked its faces and endings, and with D3 chose the arrangement, and but for magnetic metals and some other magnets set the film's thinning and inner displacements and each slab's far face, which DFT holds as they are. r²SCAN+rVV10 in our DFT code (PAW, 480 eV, dipole correction) relaxed up to 6 Å on each side of the interface, and the same atoms of each slab alone, for up to three pairs of endings. The values are those of the pair with the highest work of separation less the cost of its two cuts, which is the potential's less what the bare slabs gain in DFT. Band edges are those of the unstrained bulk crystals in HSE06, plus any spin–orbit shift from r²SCAN in VASP, lined up by the atoms' potentials in each slab's middle, and followed to the interface along any field there.", "check_against_measurements": {"summary": "The barriers were compared with published measurements on 249 pairs, whatever face was measured and with a pair's two barriers related by its measured gap, and were 0.45 eV off for electrons and 0.53 for holes (root mean square), with the largest misses on wide gaps. Their differences between two substrates under one metal beat predicting none, though for electrons only narrowly without the gaps of over 5 eV, but those between two metals on one substrate didn't: they were 0.44 eV off against 0.38, though 70% of those measured at 0.2 eV or more had the right sign. The works were compared with those of 62 pairs, mostly from liquid drops on ceramics or glass and then raised by 28% (the median by which the solid metals' calculated surface energies exceed their liquids' measured surface tensions), and were 0.76 J/m² too high on average, most of all on nitrides, SiC and diamond, and their differences were worse than predicting none (1.04 against 0.54 J/m²). The dipole is unchecked. Where two metals' barriers were calculated to differ by 0.65 eV or more, the measured difference was typically a third of that, so a ranking of metals is the calculation's, and may not hold in real contacts. The 25 electron barriers that were calculated at 0.6 eV or less, with 1.5 eV or more for holes, were 0.5 eV too low on average. About a fifth of the library was added after this comparison: most of its magnets, ordered alloys and semimetals, every crystal of over 24 atoms, and those with Pr, Nd or a noble gas. Eleven electron barriers with those metals, seven of them Cr's, were then 0.77 eV off, or 0.43 without Cr on BN, which was 2.2 eV too low. Three more were stopped unfinished.", "properties": {"electron barrier": {"bar": "missed, with an error in a change of substrate of 0.63 eV, against a bar of 0.40 and 1.31 for predicting no change", "least_change_taken_as_resolved": "0.65 eV"}, "hole barrier": {"bar": "missed, with an error in a change of substrate of 0.80 eV, against a bar of 0.40 and 1.71 for predicting no change", "least_change_taken_as_resolved": "0.8 eV"}}, "failed": {"a barrier's change between two metals on one substrate": "an error of 0.44 eV, against a bar of 0.40 and 0.38 for predicting no change", "work of separation": "an error in a change of 1.04 J/m², against a bar of 0.45 and 0.54 for predicting no change"}}, "known_limit": "Against measurements of liquid metals on crystals with a gap, this method's works of separation did worse than predicting no change. They are those of ideal, clean faces, and can be many times the measured ones, above all on diamond, SiC and nitrides. Our DFT code often warns that a k-mesh, which is shifted off Γ, lacks the crystal's symmetry. For 107 bulk crystals with that warning, the HSE06 gaps were within 0.1 eV of VASP's. Its effect on the slabs is untested.", "warnings": ["Nothing tests how far the two crystals would react in time, or whether this interface could be grown. Other faces, endings or oxygen contents can give very different values."], "caution": "Some of these results are doubtful; see the notes after them.", "substrate": {"formula": "ZnRh2O4", "space_group": "Fd-3m", "lattice_lengths_A": [8.506, 8.506, 8.506], "face": "(100)", "cells_in_the_ending": 1, "outer_planes_before_relaxing": "RhO₂, Zn at 1.1 Å, Rh₂O₄ at 2.2 Å (the cut goes through a plane of Rh₂O₄, and leaves it partly filled, with RhO₂)", "on_the_relaxed_bare_face": "each element's outermost atom lies at a depth of 0.0 Å for O, 0.3 Å for Rh and 1.4 Å for Zn", "hse06_gap_eV": 2.93, "r2scan_rvv10_gap_without_spin_orbit_coupling_eV": 1.38, "spin_orbit_coupling_included": true, "bare_ionisation_energy_eV": 6.65, "bare_electron_affinity_eV": 3.72}, "film": {"formula": "IrO2", "space_group": "P4_2/mnm", "lattice_lengths_A": [4.47, 4.47, 3.159], "face": "(110)", "cells_in_the_ending": 1, "outer_planes_before_relaxing": "O, Ir₂O₂ at 1.2 Å, O at 2.4 Å", "on_the_relaxed_bare_face": "each element's outermost atom lies at a depth of 0.0 Å for O and 1.2 Å for Ir", "note": "The lattice lengths are the unstrained crystal's, and the bare levels the strained film's.", "bare_work_function_eV": 6.25}, "fit": "2 cells of IrO₂(110) on 1 of ZnRh₂O₄(100), with [1-10] along [011], in 36.2 Å² and 125 atoms; the film is strained by −4.8% and −4.9% in the plane and +2.2% along its normal", "values": {"electron_barrier_eV": 1.72, "hole_barrier_eV": 1.21, "work_of_separation_J_per_m2": 2.77, "shortest_distance_across_A": 1.96, "interface_dipole_eV": 0.82}, "standard_errors": {}, "definitions": {"electron_barrier_eV": "The substrate's conduction edge less the Fermi level.", "hole_barrier_eV": "The Fermi level less the substrate's valence edge.", "work_of_separation_J_per_m2": "The energy to part the interface into two relaxed slabs, with the film still strained.", "shortest_distance_across_A": "The shortest distance between an atom of the substrate and one of the film.", "interface_dipole_eV": "How far joining raises the film's levels against the substrate's, from where a common vacuum level puts them."}, "search": ["the learned potential PET-MAD, with D3's dispersion, relaxed 32 placings, and has a work of separation of 2.79 J/m² for this one", "ZnRh₂O₄ ends, before relaxing and in one cell of its face, in RhO₂, Zn at 1.1 Å, Rh₂O₄ at 2.2 Å (the cut goes through a plane of Rh₂O₄, and leaves it partly filled, with RhO₂)", "IrO₂ ends, before relaxing and in one cell of its face, in O, Ir₂O₂ at 1.2 Å, O at 2.4 Å"], "other_endings": [], "bonding": "shortest distance across 1.96 Å (Ir–O, the film's atom first); contacts within 1.17 times their covalent radii and 0.7 Å of both atoms' shortest: Ir–O 5.5 per nm² at 1.96 Å, O–Zn 5.5 per nm² at 2.07 Å, O–Rh 5.5 per nm² at 2.12 Å, Ir–Rh 2.8 per nm² at 2.44 Å", "structure": {"cell_A": [[6.014, 0.0, 0.0], [0.0, 6.014, 0.0], [0.0, 0.0, 50.4]], "symbols": "O Rh O Zn O O Rh Rh O O Zn O O Rh Rh O O Zn O O Rh Rh O O Zn O O Rh Rh O O Zn O O Rh Rh O O Zn O O Rh Rh O O Zn O O Rh Rh O O Zn O O Rh Rh O O Zn O O Rh Rh O O Zn O O Rh Rh O O Zn O Rh O O Ir Ir O O O O Ir Ir O O O O Ir Ir O O O O Ir Ir O O O O Ir Ir O O O O Ir Ir O O O O Ir Ir O O O O Ir Ir O O O", "substrate_atoms": 77, "positions_from_the_learned_potential_A": [[1.67, 3.44, 7.06], [0.31, 4.63, 7.4], [4.83, 5.68, 7.51], [2.68, 2.93, 8.51], [6.01, 1.28, 9.43], [0.01, 4.56, 9.4], [4.53, 5.96, 9.38], [1.45, 5.94, 9.43], [2.99, 4.58, 9.53], [2.98, 1.32, 9.47], [5.99, 2.85, 10.52], [1.64, 0.0, 11.49], [4.38, 0.01, 11.48], [3.0, 1.5, 11.54], [3.01, 4.51, 11.55], [4.38, 3.0, 11.64], [1.62, 3.0, 11.63], [6.0, 6.01, 12.6], [3.01, 4.39, 13.59], [3.01, 1.62, 13.59], [1.5, 3.01, 13.67], [4.51, 3.01, 13.67], [0.0, 1.62, 13.75], [0.0, 4.39, 13.75], [3.01, 0.0, 14.74], [4.63, 3.01, 15.72], [1.39, 3.01, 15.72], [0.0, 4.51, 15.8], [0.0, 1.5, 15.8], [1.39, 0.0, 15.88], [4.63, 0.0, 15.88], [3.01, 3.01, 16.86], [6.01, 1.39, 17.84], [6.01, 4.63, 17.84], [4.51, 0.0, 17.93], [1.5, 0.0, 17.93], [3.01, 4.63, 18.01], [3.01, 1.39, 18.01], [0.0, 3.01, 18.99], [1.62, 0.0, 19.97], [4.39, 0.0, 19.97], [3.01, 1.5, 20.05], [3.01, 4.51, 20.05], [4.39, 3.01, 20.13], [1.62, 3.01, 20.13], [0.0, 0.0, 21.11], [3.01, 4.39, 22.1], [3.01, 1.62, 22.1], [1.5, 3.01, 22.18], [4.51, 3.01, 22.18], [0.0, 1.62, 22.26], [0.0, 4.39, 22.26], [3.01, 0.0, 23.24], [4.63, 3.01, 24.22], [1.39, 3.01, 24.22], [6.01, 4.51, 24.3], [0.0, 1.5, 24.3], [1.39, 0.0, 24.39], [4.63, 0.0, 24.39], [3.01, 3.0, 25.4], [0.01, 1.37, 26.33], [0.01, 4.64, 26.33], [4.51, 6.01, 26.43], [1.51, 6.01, 26.44], [2.99, 4.63, 26.54], [2.99, 1.38, 26.54], [0.18, 3.0, 27.43], [1.69, 6.01, 28.5], [4.47, 6.01, 28.44], [3.07, 1.52, 28.57], [3.07, 4.49, 28.57], [4.44, 3.01, 28.4], [1.74, 3.0, 28.54], [0.04, 6.01, 29.56], [3.73, 1.59, 30.48], [5.07, 3.0, 30.32], [3.73, 4.42, 30.48], [2.83, 1.5, 43.34], [0.15, 1.5, 42.04], [3.15, 6.01, 42.17], [5.04, 6.01, 42.61], [1.32, 6.01, 41.72], [3.35, 1.5, 40.85], [5.95, 1.5, 40.1], [3.11, 1.5, 38.88], [0.08, 6.01, 38.86], [1.93, 6.01, 38.98], [4.25, 6.01, 38.76], [0.1, 1.5, 37.59], [3.1, 1.5, 36.89], [0.1, 1.5, 35.63], [3.1, 6.01, 35.63], [4.95, 6.01, 35.55], [1.25, 6.01, 35.71], [3.03, 1.48, 34.36], [0.35, 1.49, 33.66], [3.3, 1.5, 32.4], [0.3, 6.01, 32.36], [2.15, 6.01, 32.02], [4.45, 6.01, 32.63], [0.39, 1.49, 30.92], [2.83, 4.51, 43.34], [0.15, 4.51, 42.04], [3.15, 3.01, 42.17], [5.04, 3.01, 42.61], [1.32, 3.01, 41.72], [3.35, 4.51, 40.85], [5.95, 4.51, 40.1], [3.11, 4.51, 38.88], [0.08, 3.0, 38.86], [1.93, 3.0, 38.98], [4.25, 3.0, 38.76], [0.1, 4.51, 37.59], [3.1, 4.51, 36.89], [0.1, 4.51, 35.63], [3.1, 3.0, 35.62], [4.95, 3.0, 35.57], [1.26, 3.0, 35.71], [3.03, 4.52, 34.36], [0.34, 4.51, 33.66], [3.3, 4.51, 32.4], [0.29, 3.0, 32.4], [2.15, 3.0, 32.18], [4.45, 3.0, 32.9], [0.39, 4.53, 30.92]], "relaxed_positions_A": [[1.67, 3.44, 7.06], [0.31, 4.63, 7.4], [4.83, 5.68, 7.51], [2.68, 2.93, 8.51], [6.01, 1.28, 9.43], [0.01, 4.56, 9.4], [4.53, 5.96, 9.38], [1.45, 5.94, 9.43], [2.99, 4.58, 9.53], [2.98, 1.32, 9.47], [5.99, 2.85, 10.52], [1.64, 0.0, 11.49], [4.38, 0.01, 11.48], [3.0, 1.5, 11.54], [3.01, 4.51, 11.55], [4.38, 3.0, 11.64], [1.62, 3.0, 11.63], [6.0, 6.01, 12.6], [3.01, 4.39, 13.59], [3.01, 1.62, 13.59], [1.5, 3.01, 13.67], [4.51, 3.01, 13.67], [0.0, 1.62, 13.75], [0.0, 4.39, 13.75], [3.01, 0.0, 14.74], [4.63, 3.01, 15.72], [1.39, 3.01, 15.72], [0.0, 4.51, 15.8], [0.0, 1.5, 15.8], [1.39, 0.0, 15.88], [4.63, 0.0, 15.88], [3.01, 3.01, 16.86], [6.01, 1.39, 17.84], [6.01, 4.63, 17.84], [4.51, 0.0, 17.93], [1.5, 0.0, 17.93], [3.01, 4.63, 18.01], [3.01, 1.39, 18.01], [0.0, 3.01, 18.99], [1.62, 0.0, 19.97], [4.39, 0.0, 19.97], [3.01, 1.5, 20.05], [3.01, 4.51, 20.05], [4.39, 3.01, 20.13], [1.62, 3.01, 20.13], [0.0, 0.0, 21.11], [3.01, 4.39, 22.1], [3.01, 1.62, 22.1], [1.5, 3.01, 22.18], [4.51, 3.01, 22.18], [0.0, 1.62, 22.26], [0.0, 4.39, 22.26], [3.01, 0.0, 23.24], [4.63, 3.01, 24.22], [1.39, 3.01, 24.22], [6.01, 4.51, 24.3], [0.0, 1.5, 24.3], [1.39, 0.0, 24.39], [4.63, 0.0, 24.39], [3.01, 3.01, 25.39], [0.01, 1.37, 26.33], [0.01, 4.64, 26.33], [4.52, 6.01, 26.43], [1.51, 6.01, 26.44], [3.0, 4.64, 26.53], [3.0, 1.38, 26.53], [0.17, 3.01, 27.42], [1.69, 6.01, 28.5], [4.48, 6.01, 28.44], [3.08, 1.52, 28.56], [3.08, 4.49, 28.56], [4.44, 3.01, 28.39], [1.77, 3.01, 28.51], [0.06, 6.01, 29.55], [3.7, 1.61, 30.48], [5.06, 3.01, 30.34], [3.7, 4.4, 30.48], [2.83, 1.51, 43.39], [0.14, 1.51, 42.08], [3.15, 6.02, 42.21], [5.04, 6.02, 42.66], [1.32, 6.02, 41.77], [3.34, 1.5, 40.89], [5.95, 1.5, 40.15], [3.1, 1.5, 38.93], [0.08, 6.01, 38.91], [1.93, 6.01, 39.03], [4.25, 6.01, 38.8], [0.09, 1.5, 37.64], [3.1, 1.5, 36.94], [0.1, 1.5, 35.66], [3.09, 6.01, 35.66], [4.95, 6.01, 35.58], [1.25, 6.01, 35.74], [3.05, 1.49, 34.38], [0.35, 1.5, 33.69], [3.3, 1.5, 32.4], [0.3, 6.01, 32.39], [2.15, 6.01, 32.11], [4.47, 6.01, 32.59], [0.39, 1.48, 30.96], [2.83, 4.51, 43.39], [0.14, 4.51, 42.08], [3.15, 3.01, 42.21], [5.04, 3.01, 42.66], [1.32, 3.01, 41.77], [3.34, 4.51, 40.89], [5.95, 4.51, 40.15], [3.1, 4.51, 38.93], [0.08, 3.01, 38.91], [1.93, 3.01, 39.03], [4.25, 3.01, 38.8], [0.09, 4.51, 37.64], [3.1, 4.51, 36.94], [0.1, 4.51, 35.66], [3.1, 3.01, 35.66], [4.95, 3.01, 35.6], [1.26, 3.01, 35.74], [3.05, 4.52, 34.38], [0.35, 4.51, 33.69], [3.3, 4.51, 32.4], [0.3, 3.01, 32.43], [2.16, 3.01, 32.24], [4.44, 3.01, 32.91], [0.39, 4.53, 30.96]], "largest_force_eV_per_A": 0.074}, "notes_on_the_results": {"warnings": ["Alone, the slab of ZnRh₂O₄ has states deep in its gap, as a face that isn't fully reconstructed does. Its bare levels, the dipole and the work may therefore be far from a real surface's, and so may the line-up where the crystals hardly bond.", "The joined cell has rearranged, moving an atom of O in ZnRh₂O₄ by 2.3 Å, and another search could end elsewhere."]}, "run_times": ["structure search with the learned potential PET-MAD and D3 (125 atoms): 321 s on 16 vCPUs (AMD EPYC).", "r²SCAN+rVV10 potentials and edges of a bulk crystal in our DFT code (14 atoms): 10 s on 16 vCPUs (AMD EPYC).", "HSE06 band edges of a bulk crystal in our DFT code (14 atoms): 31 s on 16 vCPUs (Intel Xeon).", "r²SCAN+rVV10 relaxation of a slab in our DFT code, 3 runs (48 to 125 atoms): 121 to 554 s each on 16 vCPUs (AMD EPYC).", "r²SCAN+rVV10 single point of a slab in our DFT code, 3 runs (48 to 125 atoms): 37 to 523 s each on 16 vCPUs (AMD EPYC, Intel Xeon)."]}